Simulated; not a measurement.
{"formula": "BaNi3Ag2", "space_group": "P6/mmm", "property": "plasma frequency and Fermi velocity", "method": {"name": "r²SCAN", "program": "The DFT code and BoltzTraP2 26.3.1", "known_error": "In our tests on 28 metals, its plasma frequencies missed the measured ones by 13% in the median and were mostly too high, most of all in the magnets Fe and FeSn, at 1.7 and 2.6 times the measured."}, "notes": ["BoltzTraP2 interpolated the bands from 396 irreducible k-points. The sums over the Fermi surface are at 300 K, without spin–orbit coupling. The plasma frequency is Drude's, unscreened. All electrons are taken to have one mean free path λ, which isn't calculated. Correlations that make electrons heavier are left out.", "These are the figures of the magnetic order that is given, and can change much with that order."], "caution": "The crystal's structure or ground state is in some doubt; see the notes after the results.", "values": {"plasma_frequency_eV": 3.26, "rms_fermi_velocity_1e5_m_per_s": 2.89, "resistivity_times_mean_free_path_1e-16_ohm_m2": 17.8, "lowest_plasma_frequency_eV": 2.91, "highest_plasma_frequency_eV": 3.86, "resistivity_times_mean_free_path_along_best_axis_1e-16_ohm_m2": 13.6, "resistivity_times_mean_free_path_along_worst_axis_1e-16_ohm_m2": 21.1, "spin_polarisation_of_current_percent": 37}, "structure": {"cell": {"a": 5.411, "c": 4.217}, "sites": [["Ba", "1a", 0, 0, 0], ["Ni", "3g", 0.5, 0, 0.5], ["Ag", "2c", "1/3", "2/3", 0]], "relaxed_in": "r²SCAN", "starting_structure": "a guess, made by putting other elements into a known structure and scaling its cell"}, "ground_state": {"method": "r²SCAN", "program": "dft", "energy_above_hull_meV_per_atom": 302, "magnetic_order": "ferromagnetic", "kind_of_order_is_decided_in_this_method": false}, "notes_on_the_results": {"notes": ["The plasma frequency is 2.91 eV in the ab plane and 3.86 along c, with a root mean square of 3.26.", "The resistivity times λ is 21.1 × 10⁻¹⁶ Ω m² in the ab plane and 13.6 along c, with a harmonic mean of 17.8.", "The mean plasma frequency is 2.70 eV for the majority spin and 1.82 eV for the minority spin, which add in squares. In these sums the two spins have 0.13 and 0.74 states per eV and atom, with root-mean-square velocities of 6.11 and 1.75 × 10⁵ m/s. With one relaxation time, the current's spin polarisation is 37%, in favour of the majority spin.", "The remaining notes are on the crystal's structure and ground state.", "The magnetic order is undecided, since the lowest states are too close to rank with confidence. DFT often gives a metal weak moments that the real one lacks, so this one's may not be real."]}, "run_times": {"this_property": ["r²SCAN single point with band energies (6 atoms, 972 k-points, bands at 72 k-points, spin-polarised): 31 s on 4 vCPUs (AMD EPYC).", "r²SCAN single point with band energies, 4 runs (6 atoms, 972 k-points, spin-polarised): from 12 s (bands at 171 k-points) to 29 s (bands at 320 k-points) on 16 vCPUs (AMD EPYC), summing to 79 s.", "BoltzTraP2, band interpolation and Boltzmann transport, 3 runs (6 atoms): from 10 s (13 bands, 72 irreducible k-points) to 11 s (14 bands, 396 irreducible k-points) on 4 vCPUs (AMD EPYC), summing to 31 s.", "Together these used 25 vCPU-minutes."]}}